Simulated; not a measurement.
{"fragment": "ScCl3", "formula": "ScCl3", "covered_by": "Cl*, about 8.6 a nm²", "face": "Al₃Sc(111)", "about": "Part of a network of reactions for the thermal atomic layer deposition of Al3Sc on itself. The slab was cut from the crystal at rev-vdW-DF2's lattice (a = 4.094 Å), and is 7.3 Å thick, with its lowest 50% of atoms held and Al and Sc outermost. In rev-vdW-DF2 it had the lowest surface energy of 9 endings of 5 low-index faces that aren't polar, each in its smallest cell, at chemical potentials midway between those of the film's equilibria with its two neighbouring solids. In rev-vdW-DF2's tests of this slab with Cl, CO and an adatom, a finer k-mesh than the energies' moved an energy of adsorption by up to 0.03 eV (2.3%), a wider cell (where the site was the same) by 0.04 eV (2.8%), and more held layers by 0.11 eV (7.6%), where the percentages are of those energies' mean size.", "method": "Plane-wave PAW DFT. rev-vdW-DF2 made the structures and vibrations, from starts that learned potentials proposed, and r²SCAN+rVV10, optB88-vdW and RPBE are single points on those structures. optB88-vdW is close kin to rev-vdW-DF2, so their agreement shows little. RPBE has no dispersion, so it binds large fragments too weakly, to the slab and to each other. A star marks what is adsorbed. Energies are electronic, with no zero-point energy unless they say so. PET-MAD ran with D3 dispersion.", "no_result": "In DFT no start left it on the surface with the layer and the slab whole, and with no bond to a spectator that would count here as another species. That doesn't show that it can't bind.", "run_times": ["a search for a fragment's layers with the learned potential PET-MAD (80 atoms): 886 s on 16 vCPUs (AMD EPYC).", "anneals by molecular dynamics, and relaxations with a learned potential, and not DFT (74 atoms): 28 s on one shared H100.", "relaxations with a learned potential, and not DFT, 2 runs (74 to 78 atoms): 1 to 3 s each on one shared H100.", "rev-vdW-DF2 relaxation of a slab, 8 runs (74 to 78 atoms): 23 to 294 s each on 16 vCPUs (AMD EPYC, Intel Xeon).", "rev-vdW-DF2 single point on a slab, with a search for lower electronic states, 3 runs (74 atoms): 20 to 212 s each on 16 vCPUs (AMD EPYC).", "a search for a fragment's poses with the learned potential PET-MAD (68 atoms): 501 s on 16 vCPUs (AMD EPYC).", "a search for a fragment's poses among spectators with the learned potential PET-MAD (78 atoms): 225 s on 16 vCPUs (Intel Xeon).", "r²SCAN+rVV10 single point on a slab, with a search for lower electronic states (74 atoms): 126 s on 16 vCPUs (Intel Xeon).", "optB88-vdW single point on a slab, with a search for lower electronic states (74 atoms): 42 s on 16 vCPUs (AMD EPYC).", "RPBE single point on a slab, with a search for lower electronic states (74 atoms): 27 s on 16 vCPUs (Intel Xeon)."]}